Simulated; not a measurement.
{"property": "how strain changes a point defect's energies", "host": "quartz-type GeO2", "formula": "GeO2", "defect": "F on a site of O paired with an interstitial H", "symbol": "F_O–H_i", "method": "Plane-wave PAW DFT, in a supercell of 126 sites with one k-point away from Γ, Gaussian smearing of 0.01 eV and no symmetry, at 0 K and without vibrations, dispersion or spin–orbit coupling. Each charge starts from its own lowest site, structure and spin, which a search of many sites, rebonded shapes and random moves had found in r²SCAN and HSE06, without strain and with an older build. HSE06 relaxed the atoms to 0.005 eV/Å without strain, and to 0.01 at each strain of the series. DD-r²SCAN and r²SCAN each moved the atoms again, without strain. Each method has its own lattice and elastic constants, and its cutoff's middle is 510 eV in HSE06, 570 eV in DD-r²SCAN and 570 eV in r²SCAN. DD-r²SCAN is a dielectric-dependent global hybrid on r²SCAN, whose 33.9% of exact exchange is the inverse of r²SCAN's optical permittivity. Each relaxed cell was searched for lower electronic states. A strained one starts from the unstrained structure and magnetic order, so another form may come lower under strain. Dipoles come from the stress less the perfect supercell's, averaged over the defect's own symmetry. Charged formation energies have Kumagai and Oba's correction, with r²SCAN's static permittivity and its slope in the strain. Their dipoles take the band edge's own slope, in place of the program's estimated offset.", "known_error": "Against measurements, and as a share of their mean size, HSE06 missed the volumes of 12 dopants in Si, Ge, GaAs and diamond by 20% on average, the pressure shifts of 16 levels in Si, Ge, GaAs and InP by 19%, and the traceless dipoles of 6 defects in Si and diamond by 26%, with every clear sign right. Most of those levels' shifts are largely the band's own. No other host was checked, and so no oxide or nitride.", "definitions": "Strain and stress are positive in tension. The conventional cell's a lies along x and its b in the plane of x and y, and tensors are listed as xx, yy, zz, yz, xz and xy. The elastic dipole is minus the formation energy's slope in the strain, with the atoms' chemical potentials fixed. The relaxation volume is that energy's slope in the pressure, where 1 Å³ is 6.24 meV/GPa. It's the crystal's change of volume at a fixed number of sites. An atom's listed neighbours are only its nearest, and may leave out bonds that are over about a tenth longer. A charged defect's values depend on where its electrons go, and have the Fermi level tied to the valence band's top unless they name the conduction band. Where a strain splits either edge, dipoles and slopes take its mean, while the series takes the highest valence state and the lowest conduction one. Under biaxial strain the crystal is a film on the named plane with a free face, and under uniaxial stress a bar along the named direction with free sides, both by linear elasticity. Slopes are for the printed orientation under each equivalent plane or direction. The series takes at each sign the one that lowers the energy most, as if the defect could turn. Each charge is oriented and turned by itself, so the difference of two charges' printed slopes needn't be a level's. The values hold only for the printed form and its copies under the host's symmetry. Any form on an unlike site or along an unlike bond wasn't strained, though it can lie close in energy and have slopes of the other sign.", "notes": ["At the charge +2: In the search this pair lay above its separated parts at every Fermi level, so it isn't bound, and would last only while they can't move.", "At a biaxial strain of +2% in HSE06, the charge +2 may have changed its form, as an atom moved 0.94 Å.", "In HSE06 the relaxation volume of the charge +2 is -2.4 Å³ by the energies at the two pressures, against -4.4 by the stress, so it's unsure or changes quickly with the volume."], "host_crystal": {"space_group": "P3_121", "a_b_c_Å": {"HSE06": [5.066, 5.066, 5.698], "DD-r²SCAN": [4.996, 4.996, 5.633], "r²SCAN": [4.987, 4.987, 5.675]}, "volume_per_atom_Å3": {"HSE06": 14.07, "DD-r²SCAN": 13.53, "r²SCAN": 13.58}, "bulk_modulus_GPa": {"HSE06": 37, "DD-r²SCAN": 39, "r²SCAN": 40}, "elastic_constants_in_HSE06_GPa": {"C11": 62, "C12": 19, "C13": 22, "C14": -3, "C24": 3, "C33": 99, "C44": 37, "C56": -3, "C66": 22}, "band_gap_eV": {"HSE06": 5.51, "DD-r²SCAN": 7.84, "r²SCAN": 4.22}, "gap_under_pressure_meV_per_GPa": {"HSE06": 56.0, "DD-r²SCAN": 51.3, "r²SCAN": 41.7}, "dipole_to_add_per_unit_charge_for_the_conduction_band_in_HSE06_eV": [2.2, 2.2, 1.5, 0.0, 0.0, 0.0]}, "states": [{"charge": 2, "net_spin_μB": 0, "structure_in_HSE06": {"point_group_within_0.1_Å": "1", "in_words": "One H lies between the sites, with 1 O at 0.97 Å. One F has 1 Ge at 1.73 Å, and lies 0.40 Å from a site of O, which in the perfect crystal has 2 neighbours at a mean 1.74 Å. One Ge lies between the sites, with 3 O at 1.71 to 1.72 Å and 1 O at 1.93 Å. A site of Ge, which in the perfect crystal has 4 neighbours at a mean 1.74 Å, is empty, with 3 O at 1.82 to 1.93 Å and 1 F at 1.86 Å from its middle. The host's other largest moves are O by 0.48 Å and O by 0.30 Å.", "nearest_atoms_Å": ["Ge 1.00 0.04 -1.58", "H -0.18 -1.32 1.33", "F -0.92 0.71 0.90", "O -0.52 -2.08 1.84", "O 1.86 -0.03 -0.10", "O 0.26 1.49 -2.13", "O -0.18 -1.20 -1.50", "Ge -2.60 0.75 1.32", "O 2.39 -0.24 -2.90"]}, "Bader_charges_and_volumes_in_HSE06": "H +0.67 e and 2.3 Å³; F -0.74 e and 16.9 Å³; Ge +2.56 e and 7.8 Å³; the perfect host's Ge +2.60 e and 7.5 Å³; the perfect host's O -1.30 e and 17.3 Å³", "elastic_dipole_eV": {"HSE06": [-1.6, -1.5, 1.1, 0.0, 2.4, 2.8], "DD-r²SCAN": [-2.4, -1.6, 1.4, 0.1, 2.9, 3.0], "r²SCAN": [-1.9, -1.0, 1.9, 0.1, 2.7, 2.5]}, "relaxation_volume_Å3": {"HSE06": -4.4, "DD-r²SCAN": -5.7, "r²SCAN": -3.5}, "relaxation_volume_with_the_Fermi_level_at_the_conduction_band_Å3": {"HSE06": 13.6, "DD-r²SCAN": 10.7, "r²SCAN": 9.8}, "slopes_of_the_formation_energy": {"meV_per_%_of_biaxial_strain": {"(0 0 1)": {"HSE06": 35, "DD-r²SCAN": 46, "r²SCAN": 37}}, "meV_per_%_of_strain_under_uniaxial_stress": {"[1 0 0]": {"HSE06": 14, "DD-r²SCAN": 21, "r²SCAN": 18}, "[1 1 0]": {"HSE06": -19, "DD-r²SCAN": -21, "r²SCAN": -19}, "[0 1 0]": {"HSE06": 45, "DD-r²SCAN": 50, "r²SCAN": 39}}}}, {"charge": 0, "net_spin_μB": 0, "structure_in_HSE06": {"point_group_within_0.1_Å": "1", "in_words": "One F lies between the sites, with 1 Ge at 1.73 Å and 1 H at 2.04 Å. One H lies between the sites, with 1 Ge at 1.49 Å. A site of O, which in the perfect crystal has 2 neighbours at a mean 1.74 Å, is empty, with 1 Ge at 1.92 Å and 1 Ge at 2.11 Å from its middle. The host's other largest moves are O by 0.63 Å, O by 0.46 Å, Ge by 0.45 Å and O by 0.34 Å.", "nearest_atoms_Å": ["F 0.37 0.71 -0.69", "H -0.31 -0.67 0.65", "Ge -1.78 -0.51 0.78", "Ge 1.12 -0.53 -1.63", "O -2.15 -1.63 2.10", "O 1.12 0.29 -3.15", "O 3.03 1.40 -4.71"]}, "Bader_charges_and_volumes_in_HSE06": "F -0.75 e and 15.5 Å³; H -0.28 e and 7.5 Å³", "elastic_dipole_eV": {"HSE06": [4.5, 1.0, 5.5, -4.4, -3.9, 0.8], "DD-r²SCAN": [3.7, 1.6, 5.8, -4.7, -3.7, 0.7], "r²SCAN": [3.8, 2.1, 5.6, -4.2, -3.3, 0.5]}, "relaxation_volume_Å3": {"HSE06": 14.2, "DD-r²SCAN": 13.4, "r²SCAN": 13.7}, "slopes_of_the_formation_energy": {"meV_per_%_of_biaxial_strain": {"(0 0 1)": {"HSE06": -31, "DD-r²SCAN": -29, "r²SCAN": -33}}, "meV_per_%_of_strain_under_uniaxial_stress": {"[1 0 0]": {"HSE06": -29, "DD-r²SCAN": -19, "r²SCAN": -22}, "[1 1 0]": {"HSE06": -8, "DD-r²SCAN": -11, "r²SCAN": -11}, "[0 1 0]": {"HSE06": 2, "DD-r²SCAN": -1, "r²SCAN": -1}}}}], "levels": [{"transition": "(+2/0)", "above_the_valence_band_eV": {"HSE06": 3.41, "DD-r²SCAN": 4.65, "r²SCAN": 2.53}, "growth_of_its_distance_from_the_valence_band_meV_per_GPa": {"HSE06": 58, "DD-r²SCAN": 60, "r²SCAN": 54}, "growth_of_its_distance_from_the_conduction_band_meV_per_GPa": {"HSE06": -2, "DD-r²SCAN": -8, "r²SCAN": -12}}], "agreement_of_the_methods": "Each of the defect's volumes and slopes has 3 methods. Of the 12 that aren't close to zero, they agree on every sign, and their range is a median 25% of the largest size. They agree on the order of the charges' volumes.", "series_in_HSE06": {"hydrostatic_pressure": {"volume_change_%": [-1.5, 0.0, 1.5], "pressure_GPa": [0.57, 0.0, -0.55], "band_gap_eV": [5.543, 5.513, 5.48], "charge_+2": {"change_in_formation_energy_meV": [-9, 0, 8], "the_same_at_the_conduction_band_meV": [51, 0, -58], "mean_distance_from_H_to_its_1_nearest_O_Å": [0.973, 0.973, 0.973], "mean_distance_from_F_to_its_1_nearest_Ge_Å": [1.729, 1.728, 1.727]}, "charge_0": {"change_in_formation_energy_meV": [50, 0, -50], "mean_distance_from_F_to_its_1_nearest_Ge_Å": [1.726, 1.725, 1.725], "mean_distance_from_H_to_its_1_nearest_Ge_Å": [1.487, 1.488, 1.489]}, "(+2/0)_above_the_valence_band_eV": [3.437, 3.379]}, "biaxial_strain_on_(0 0 1)": {"strain_%": [-2.0, -1.0, 0.0, 1.0, 2.0], "stress_GPa": [-1.51, -0.73, 0.0, 0.7, 1.36], "volume_change_per_unit_strain": 1.55, "band_gap_eV": [5.557, 5.546, 5.513, 5.474, 5.432], "rise_of_the_valence_top_beyond_its_mean_slope_meV": [26, 3, 0, 0, 0], "charge_+2": {"change_in_formation_energy_meV": [-17, -26, 0, 27, 32], "the_same_at_the_conduction_band_meV": [71, 40, 0, -52, -130], "mean_distance_from_H_to_its_1_nearest_O_Å": [0.975, 0.974, 0.973, 0.972, 0.976], "mean_distance_from_F_to_its_1_nearest_Ge_Å": [1.733, 1.731, 1.728, 1.725, 1.713]}, "charge_0": {"change_in_formation_energy_meV": [57, 30, 0, -33, -71], "mean_distance_from_F_to_its_1_nearest_Ge_Å": [1.725, 1.725, 1.725, 1.726, 1.726], "mean_distance_from_H_to_its_1_nearest_Ge_Å": [1.489, 1.489, 1.488, 1.487, 1.486]}}, "uniaxial_stress_along_[1 0 0]_unless_another_is_named": {"strain_%": [-1.0, 0.0, 1.0], "stress_GPa": [-0.52, 0.0, 0.54], "volume_change_per_unit_strain": 0.58, "band_gap_eV": [5.525, 5.513, 5.498], "charge_+2": {"direction": ["[0 1 0]", null, "[1 1 0]"], "change_in_formation_energy_meV": [-42, 0, -22], "the_same_at_the_conduction_band_meV": [-18, 0, -52], "mean_distance_from_H_to_its_1_nearest_O_Å": [0.974, 0.973, 0.973], "mean_distance_from_F_to_its_1_nearest_Ge_Å": [1.731, 1.728, 1.729]}, "charge_0": {"direction": ["[0 1 0]", null, "[1 0 0]"], "change_in_formation_energy_meV": [0, 0, -34], "mean_distance_from_F_to_its_1_nearest_Ge_Å": [1.725, 1.725, 1.725], "mean_distance_from_H_to_its_1_nearest_Ge_Å": [1.487, 1.488, 1.485]}}}, "run_times": ["HSE06 relaxation and search for lower states of the perfect supercell, in the DFT code (126 atoms): 28 s on one H200.", "HSE06 relaxation and search for lower states, in the DFT code, 2 runs (127 atoms): 27 to 33 s each on one H100.", "HSE06 relaxations and searches for lower states under strain of the perfect supercell, in the DFT code, 5 runs (126 atoms): 38 to 70 s each on one H200.", "HSE06 relaxations and searches for lower states under strain, in the DFT code, 2 runs (127 atoms): 158 to 171 s each on one H100.", "DD-r²SCAN relaxation and search for lower states of the perfect supercell, in the DFT code (126 atoms): 34 s on one H200.", "DD-r²SCAN relaxation and search for lower states, in the DFT code, 2 runs (127 atoms): 37 s each on one H100.", "r²SCAN relaxation and search for lower states of the perfect supercell, in the DFT code (126 atoms): 163 s on 8 vCPUs (AMD EPYC).", "r²SCAN relaxation and search for lower states, in the DFT code, 2 runs (127 atoms): 143 to 190 s each on 8 vCPUs (Intel Xeon)."]}